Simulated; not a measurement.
{"material": "Pnma GdScO₃(001) on P-4m2 InGaP₂(100) [zincblende (110)]", "family": "junctions of semiconductors and insulators", "design": {"substrate": "InGaP2", "film": "GdScO3", "fit": 1}, "method": "One abrupt interface between two stoichiometric slabs in vacuum, at 0 K, with the film strained to the substrate. Indices are on the axes of each space group's standard setting. Each crystal was relaxed beforehand in r²SCAN+rVV10 in VASP. The learned potential PET-MAD ranked its faces and endings, and with D3 chose the arrangement, and but for magnetic metals and some other magnets set the film's thinning and inner displacements and each slab's far face, which DFT holds as they are. r²SCAN+rVV10 in our DFT code (PAW, 480 eV, dipole correction) relaxed up to 6 Å on each side of the interface, and the same atoms of each slab alone, for up to three pairs of endings. The values are those of the pair with the highest work of separation less the cost of its two cuts, which is the potential's less what the bare slabs gain in DFT. Band edges are those of the unstrained bulk crystals in HSE06, plus any spin–orbit shift from r²SCAN in VASP, lined up by the atoms' potentials in each slab's middle, and followed to the interface along any field there.", "check_against_measurements": {"summary": "The valence offsets were compared with published measurements on 103 pairs, whatever face was measured, and the conduction offsets on 40, many of them derived from measured gaps. They were 0.91 and 0.93 eV off (root mean square). Half of the valence offsets were within 0.38 eV, but 19 missed by over 1 eV, and the worst by 3.9 eV. Sorted afterwards, those with a face that is said to be made neutral by a partly filled plane, or with a warning of a field, did no better than predicting no change, and those with a gap of over 6 eV were about 1.2 eV off. The work and the dipole are unchecked. About a fifth of the library was added after this comparison: most of its magnets, ordered alloys and semimetals, every crystal of over 24 atoms, and those with Pr, Nd or a noble gas.", "properties": {"valence offset": {"bar": "missed, with a mean error in a change of 0.92 eV, against a bar of 0.35 and 1.76 for predicting no change", "least_change_taken_as_resolved": "0.95 eV"}, "conduction offset": {"bar": "missed, with a mean error in a change of 0.70 eV, against a bar of 0.35 and 1.42 for predicting no change", "least_change_taken_as_resolved": "0.95 eV"}}}, "known_limit": "Where our DFT code holds a lanthanide's 4f shell in the core, it uses pslibrary's PAW files with an added f projector. That projector was set by agreement with VASP, so a repeat in VASP isn't wholly independent.", "warnings": ["Under this face, InGaP₂'s ordered cell has planes with unlike shares of In and Ga, where a random alloy's are alike. So its bare levels and the values belong to this ordering and ending, and needn't be the alloy's.", "The 4f electrons of Gd are held in the core, as for a trivalent atom, by pslibrary's PAW files with an added f projector that was set by agreement with VASP.", "InGaP₂ is a small ordered cell, which stands for a crystal whose mixed atoms are usually disordered. Its gap and band edges may differ from a random one's by a few tenths of an eV.", "Nothing tests how far the two crystals would react in time, or whether this interface could be grown. Other faces, endings or oxygen contents can give very different values."], "substrate": {"formula": "InGaP2", "space_group": "P-4m2", "lattice_lengths_A": [3.985, 3.985, 5.709], "face": "(100)", "cells_in_the_ending": 1, "outer_planes_before_relaxing": "GaP, InP at 2.0 Å", "on_the_relaxed_bare_face": "each element's outermost atom lies at a depth of 0.0 Å for P, 0.7 Å for Ga and 2.1 Å for In", "hse06_gap_eV": 1.78, "r2scan_rvv10_gap_without_spin_orbit_coupling_eV": 1.39, "spin_orbit_coupling_included": true, "bare_ionisation_energy_eV": 5.76, "bare_electron_affinity_eV": 3.98}, "film": {"formula": "GdScO3", "space_group": "Pnma", "lattice_lengths_A": [5.74, 7.91, 5.451], "face": "(001)", "cells_in_the_ending": 1, "outer_planes_before_relaxing": "O₂, O at 0.4 Å, Gd₂Sc₂ at 1.0 Å, O at 1.7 Å", "on_the_relaxed_bare_face": "each element's outermost atom lies at a depth of 0.0 Å for O, 0.7 Å for Gd and 0.8 Å for Sc", "note": "The lattice lengths are the unstrained crystal's, and the bare levels the strained film's.", "hse06_gap_eV": 6.28, "r2scan_rvv10_gap_without_spin_orbit_coupling_eV": 5.03, "spin_orbit_coupling_included": true, "bare_ionisation_energy_eV": 6.69, "bare_electron_affinity_eV": 0.41}, "fit": "1 cell of GdScO₃(001) on 2 of InGaP₂(100), with [100] along [001], in 45.5 Å² and 118 atoms; the film is strained by +0.8% and −0.5% in the plane and +0.0% along its normal", "values": {"valence_offset_eV": -2.39, "conduction_offset_eV": 2.12, "work_of_separation_J_per_m2": 1.52, "shortest_distance_across_A": 1.92, "interface_dipole_eV": -1.45, "alignment": "straddling (type I), with the lower conduction edge in InGaP₂ and the higher valence edge in InGaP₂"}, "standard_errors": {}, "definitions": {"valence_offset_eV": "The film's valence edge less the substrate's.", "conduction_offset_eV": "The film's conduction edge less the substrate's.", "work_of_separation_J_per_m2": "The energy to part the interface into two relaxed slabs, with the film still strained.", "shortest_distance_across_A": "The shortest distance between an atom of the substrate and one of the film.", "interface_dipole_eV": "How far joining raises the film's levels against the substrate's, from where a common vacuum level puts them."}, "search": ["the learned potential PET-MAD, with D3's dispersion, relaxed 32 placings of 2 pairs of endings, and has a work of separation of 1.56 J/m² for this one", "InGaP₂ ends, before relaxing and in one cell of its face, in GaP, InP at 2.0 Å", "GdScO₃ ends, before relaxing and in one cell of its face, in O₂, O at 0.4 Å, Gd₂Sc₂ at 1.0 Å, O at 1.7 Å", "InGaP₂'s indices are on its ordered cell's axes, and its (100) is the (110) face of its parent zincblende", "the potential has no spin, and was given Y in place of Gd"], "other_endings": ["in the same DFT with InGaP₂ ending in InP, GaP at 2.0 Å, which ranks 0.08 J/m² behind: valence offset −2.00 eV, conduction offset +2.50 eV, dipole −0.73 eV and work of separation 1.45 J/m², with a bare ionisation energy of 5.42 eV for InGaP₂ and O–In nearest across (its joined cell's furthest atom, of O, moved 0.62 Å)"], "bonding": "shortest distance across 1.92 Å (O–Ga, the film's atom first); contacts within 1.17 times their covalent radii and 0.7 Å of both atoms' shortest: O–Ga 4.4 per nm² at 1.92 Å, Gd–P 4.4 per nm² at 2.80–2.83 Å", "structure": {"cell_A": [[0.0, 5.709, 0.0], [-7.969, 0.0, 0.0], [0.0, 0.0, 56.0]], "symbols": "In P Ga P In P Ga P In P Ga P In P Ga P In P Ga P In P Ga P In P Ga P In P Ga P In P Ga P In P Ga P In P Ga P In P Ga P O O O Gd Sc Sc Gd O O O O O O Gd Sc Sc Gd O O O O O O Gd Sc Sc Gd O O O O O O Gd Sc Sc Gd O O O O O O Gd Sc Sc Gd O O O O O O Gd Sc Sc Gd O O O O O O Gd Sc Sc Gd O O O", "substrate_atoms": 48, "positions_from_the_learned_potential_A": [[-3.99, 5.31, 7.74], [-2.0, 3.95, 7.17], [-1.99, 2.84, 9.28], [-3.98, 1.53, 9.31], [-3.98, 5.7, 11.34], [-1.99, 4.13, 11.31], [-1.99, 2.85, 13.31], [-3.98, 1.55, 13.31], [-3.98, 0.0, 15.3], [-1.99, 4.16, 15.3], [-1.99, 2.85, 17.29], [-3.98, 1.55, 17.29], [-3.98, 0.0, 19.29], [-1.99, 4.16, 19.29], [-1.99, 2.85, 21.28], [-3.98, 1.55, 21.28], [-3.98, 0.0, 23.27], [-1.99, 4.16, 23.27], [-1.97, 2.85, 25.25], [-3.99, 1.58, 25.24], [-3.99, 5.68, 27.17], [-2.0, 4.18, 27.22], [-2.08, 2.78, 29.1], [-3.98, 1.33, 29.25], [-0.01, 5.31, 7.74], [-5.98, 3.95, 7.17], [-5.98, 2.84, 9.28], [-7.97, 1.53, 9.31], [-7.97, 5.7, 11.34], [-5.98, 4.13, 11.31], [-5.98, 2.85, 13.31], [0.0, 1.55, 13.31], [0.0, 0.0, 15.3], [-5.98, 4.16, 15.3], [-5.98, 2.85, 17.29], [0.0, 1.55, 17.29], [0.0, 0.0, 19.29], [-5.98, 4.16, 19.29], [-5.98, 2.85, 21.28], [0.0, 1.55, 21.28], [0.0, 0.0, 23.27], [-5.98, 4.16, 23.27], [-6.0, 2.85, 25.25], [-7.97, 1.52, 25.29], [-0.0, 0.01, 27.35], [-5.98, 4.18, 27.22], [-5.89, 2.78, 29.1], [-0.0, 1.58, 29.33], [-6.17, 1.85, 48.83], [-1.81, 1.85, 48.83], [-4.0, 0.09, 48.58], [-0.01, 2.83, 48.11], [-2.05, 5.69, 48.06], [-5.94, 5.69, 48.06], [-3.99, 2.35, 48.04], [-0.01, 5.11, 47.78], [-5.42, 3.83, 46.99], [-2.56, 3.84, 46.98], [-5.54, 0.86, 46.31], [-2.49, 0.88, 46.32], [-0.01, 2.29, 46.04], [-4.0, 5.12, 45.53], [-2.02, 2.66, 45.36], [-5.97, 2.66, 45.36], [-0.01, 0.14, 45.24], [-3.99, 2.96, 44.66], [-6.56, 4.37, 44.32], [-1.4, 4.35, 44.3], [-6.53, 1.53, 43.71], [-1.46, 1.48, 43.73], [-4.0, 0.09, 43.35], [-0.0, 2.96, 42.77], [-1.99, 5.47, 42.66], [-5.98, 5.47, 42.66], [-3.99, 2.28, 42.55], [-7.96, 5.15, 41.97], [-5.43, 3.71, 41.62], [-2.53, 3.76, 41.6], [-5.43, 0.85, 40.98], [-2.53, 0.91, 41.01], [-7.96, 2.3, 40.63], [-3.98, 5.13, 40.05], [-1.99, 2.62, 39.94], [-5.98, 2.62, 39.94], [-0.0, 0.11, 39.83], [-4.0, 2.94, 39.25], [-6.53, 4.39, 38.9], [-1.46, 4.33, 38.87], [-6.53, 1.53, 38.25], [-1.46, 1.48, 38.28], [-4.0, 0.09, 37.9], [-0.0, 2.96, 37.32], [-1.99, 5.47, 37.21], [-5.98, 5.47, 37.21], [-3.99, 2.28, 37.1], [-7.96, 5.15, 36.52], [-5.43, 3.71, 36.17], [-2.53, 3.76, 36.14], [-5.42, 0.89, 35.55], [-2.55, 0.92, 35.57], [-7.97, 2.28, 35.14], [-3.98, 5.13, 34.6], [-1.99, 2.62, 34.53], [-5.97, 2.61, 34.53], [-7.96, 0.08, 34.34], [-3.98, 2.92, 33.89], [-6.27, 4.47, 33.6], [-1.68, 4.48, 33.6], [-6.44, 1.54, 32.76], [-1.52, 1.54, 32.77], [-3.98, 0.11, 32.39], [-7.97, 2.85, 31.77], [-1.96, 5.4, 31.83], [-5.98, 5.39, 31.83], [-3.98, 2.39, 31.83], [-7.96, 5.04, 31.63], [-5.69, 3.57, 30.84], [-2.27, 3.58, 30.84]], "relaxed_positions_A": [[-3.99, 5.31, 7.74], [-2.0, 3.95, 7.17], [-1.99, 2.84, 9.28], [-3.98, 1.53, 9.31], [-3.98, 5.7, 11.34], [-1.99, 4.13, 11.31], [-1.99, 2.85, 13.31], [-3.98, 1.55, 13.31], [-3.98, 0.0, 15.3], [-1.99, 4.16, 15.3], [-1.99, 2.85, 17.29], [-3.98, 1.55, 17.29], [-3.98, 0.0, 19.29], [-1.99, 4.16, 19.29], [-1.99, 2.85, 21.28], [-3.98, 1.55, 21.28], [-3.98, 0.0, 23.27], [-1.99, 4.16, 23.27], [-1.97, 2.85, 25.25], [-3.98, 1.57, 25.25], [-3.98, 5.67, 27.18], [-1.99, 4.17, 27.22], [-2.08, 2.77, 29.12], [-3.98, 1.31, 29.28], [-0.01, 5.31, 7.74], [-5.98, 3.95, 7.17], [-5.98, 2.84, 9.28], [-7.97, 1.53, 9.31], [-7.97, 5.7, 11.34], [-5.98, 4.13, 11.31], [-5.98, 2.85, 13.31], [0.0, 1.55, 13.31], [0.0, 0.0, 15.3], [-5.98, 4.16, 15.3], [-5.98, 2.85, 17.29], [0.0, 1.55, 17.29], [0.0, 0.0, 19.29], [-5.98, 4.16, 19.29], [-5.98, 2.85, 21.28], [0.0, 1.55, 21.28], [0.0, 0.0, 23.27], [-5.98, 4.16, 23.27], [-6.0, 2.85, 25.25], [-7.97, 1.51, 25.29], [0.0, 0.01, 27.35], [-5.98, 4.17, 27.22], [-5.89, 2.77, 29.12], [0.0, 1.55, 29.35], [-6.17, 1.86, 48.89], [-1.81, 1.86, 48.89], [-4.0, 0.1, 48.63], [-0.01, 2.84, 48.17], [-2.05, 5.7, 48.12], [-5.94, 5.7, 48.12], [-3.99, 2.36, 48.09], [-0.01, 5.12, 47.84], [-5.43, 3.84, 47.04], [-2.56, 3.85, 47.04], [-5.54, 0.87, 46.37], [-2.49, 0.89, 46.38], [-0.01, 2.3, 46.1], [-4.0, 5.13, 45.59], [-2.02, 2.67, 45.42], [-5.97, 2.67, 45.42], [-0.01, 0.15, 45.3], [-3.99, 2.97, 44.71], [-6.56, 4.38, 44.38], [-1.4, 4.36, 44.36], [-6.53, 1.54, 43.76], [-1.46, 1.49, 43.79], [-4.0, 0.1, 43.41], [-0.0, 2.97, 42.83], [-1.99, 5.48, 42.72], [-5.98, 5.48, 42.72], [-3.99, 2.29, 42.61], [-7.96, 5.16, 42.03], [-5.43, 3.72, 41.68], [-2.53, 3.77, 41.65], [-5.43, 0.86, 41.03], [-2.53, 0.92, 41.06], [-7.96, 2.31, 40.68], [-3.99, 5.14, 40.1], [-1.99, 2.63, 39.99], [-5.98, 2.63, 39.99], [-0.0, 0.12, 39.89], [-4.0, 2.95, 39.31], [-6.53, 4.4, 38.95], [-1.46, 4.34, 38.93], [-6.53, 1.54, 38.31], [-1.46, 1.49, 38.34], [-4.0, 0.1, 37.96], [-0.0, 2.97, 37.38], [-1.99, 5.48, 37.27], [-5.98, 5.48, 37.27], [-3.99, 2.29, 37.16], [-7.96, 5.16, 36.58], [-5.43, 3.72, 36.23], [-2.53, 3.77, 36.2], [-5.45, 0.9, 35.61], [-2.52, 0.93, 35.63], [-7.97, 2.32, 35.14], [-3.98, 5.13, 34.64], [-1.99, 2.62, 34.58], [-5.97, 2.62, 34.58], [-7.96, 0.08, 34.36], [-3.98, 2.88, 33.98], [-6.23, 4.47, 33.62], [-1.73, 4.48, 33.62], [-6.39, 1.56, 32.79], [-1.58, 1.56, 32.79], [-3.98, 0.09, 32.4], [-7.97, 2.89, 31.81], [-1.98, 5.42, 31.84], [-5.97, 5.42, 31.84], [-3.98, 2.42, 31.88], [-7.96, 5.11, 31.76], [-5.72, 3.61, 30.84], [-2.24, 3.61, 30.84]], "largest_force_eV_per_A": 0.075}, "run_times": ["structure search with the learned potential PET-MAD and D3 (118 atoms): 185 s on 16 vCPUs (AMD EPYC).", "r²SCAN+rVV10 potentials and edges of a bulk crystal in our DFT code (4 atoms): 5 s on 16 vCPUs (AMD EPYC).", "HSE06 band edges of a bulk crystal in our DFT code (4 atoms): 8 s on 16 vCPUs (AMD EPYC).", "r²SCAN+rVV10 potentials and edges of a bulk crystal in our DFT code (20 atoms): 10 s on 16 vCPUs (AMD EPYC).", "HSE06 band edges of a bulk crystal in our DFT code (20 atoms): 62 s on 60 vCPUs (AMD EPYC).", "r²SCAN+rVV10 relaxation of a slab in our DFT code, 3 runs (70 to 118 atoms): 269 to 1,403 s each on 16 vCPUs (AMD EPYC, Intel Xeon).", "r²SCAN+rVV10 single point of a slab in our DFT code, 3 runs (70 to 118 atoms): 209 to 734 s each on 16 vCPUs (AMD EPYC, Intel Xeon).", "r²SCAN+rVV10 relaxation of a slab in our DFT code, 2 runs (48 atoms): 33 to 38 s each on 16 vCPUs (AMD EPYC).", "r²SCAN+rVV10 single point of a slab in our DFT code, 2 runs (48 atoms): 27 to 45 s each on 16 vCPUs (AMD EPYC, Intel Xeon)."]}